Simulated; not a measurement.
{"formula": "La4CO3", "space_group": "P2/c", "property": "Bader charges", "method": {"name": "r²SCAN, with Bader's analysis of the density", "program": "our DFT code", "known_error": "In our tests on over 100 crystals, our DFT code's and VASP's mean charges of an element differed by 0.01 e in the median, and by about 0.3 e at most, in perchlorates, where our DFT code's match a calculation with all the electrons."}, "notes": ["A Bader charge is not an oxidation state: in a salt it's usually smaller, and in an alloy it also counts how the atoms share the space.", "Our own script averages the atoms' charges, and gives any maximum of the density on a bond between two like atoms of a non-metal or metalloid to those atoms.", "Electrons between the atoms, as in an electride, count as an atom's unless the density has a maximum there."], "structure": {"cell": {"a": 6.415, "b": 7.425, "c": 6.444, "beta": 109.51}, "sites": [["La", "4g", 0.2495, 0.1237, 0.0005], ["La", "4g", 0.2488, 0.3737, 0.4979], ["C", "2e", 0, 0.1344, 0.25], ["O", "2e", 0, 0.6218, 0.25], ["O", "2f", 0.5, 0.3775, 0.25], ["O", "2f", 0.5, 0.8699, 0.25]], "relaxed_in": "r²SCAN", "starting_structure": "a guess, made by putting other elements into another crystal's structure, and relaxing or resizing it with learned potentials"}, "values": {"mean_charges_e": {"La": 1.62, "C": -2.07, "O": -1.47}, "mean_basin_volumes_Å3": {"La": 20.9, "C": 18.6, "O": 14.2}}, "ground_state": {"method": "r²SCAN", "program": "our DFT code", "energy_above_hull_meV_per_atom": 3, "magnetic_order": "none"}, "run_times": {"this_property": ["Our DFT code, r²SCAN single point with Bader charges (16 atoms, 300 k-points): 11 s on 16 vCPUs (AMD EPYC)."]}}